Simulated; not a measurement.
{"material": "Fm-3m Al(110) on Pbam PbZrO₃(001)", "family": "metals on semiconductors and insulators", "design": {"substrate": "PbZrO3", "film": "Al", "fit": 1}, "method": "One abrupt interface between two stoichiometric slabs in vacuum, at 0 K, with the film strained to the substrate. Indices are on the axes of each space group's standard setting. Each crystal was relaxed beforehand in r²SCAN+rVV10 in VASP. The learned potential PET-MAD ranked its faces and endings, and with D3 chose the arrangement, and but for magnetic metals and some other magnets set the film's thinning and inner displacements and each slab's far face, which DFT holds as they are. r²SCAN+rVV10 in our DFT code (PAW, 480 eV, dipole correction) relaxed up to 6 Å on each side of the interface, and the same atoms of each slab alone, for up to three pairs of endings. The values are those of the pair with the highest work of separation less the cost of its two cuts, which is the potential's less what the bare slabs gain in DFT. Band edges are those of the unstrained bulk crystals in HSE06, plus any spin–orbit shift from r²SCAN in VASP, lined up by the atoms' potentials in each slab's middle, and followed to the interface along any field there.", "check_against_measurements": {"summary": "The barriers were compared with published measurements on 249 pairs, whatever face was measured and with a pair's two barriers related by its measured gap, and were 0.45 eV off for electrons and 0.53 for holes (root mean square), with the largest misses on wide gaps. Their differences between two substrates under one metal beat predicting none, though for electrons only narrowly without the gaps of over 5 eV, but those between two metals on one substrate didn't: they were 0.44 eV off against 0.38, though 70% of those measured at 0.2 eV or more had the right sign. The works were compared with those of 62 pairs, mostly from liquid drops on ceramics or glass and then raised by 28% (the median by which the solid metals' calculated surface energies exceed their liquids' measured surface tensions), and were 0.76 J/m² too high on average, most of all on nitrides, SiC and diamond, and their differences were worse than predicting none (1.04 against 0.54 J/m²). The dipole is unchecked. Where two metals' barriers were calculated to differ by 0.65 eV or more, the measured difference was typically a third of that, so a ranking of metals is the calculation's, and may not hold in real contacts. The 25 electron barriers that were calculated at 0.6 eV or less, with 1.5 eV or more for holes, were 0.5 eV too low on average. About a fifth of the library was added after this comparison: most of its magnets, ordered alloys and semimetals, every crystal of over 24 atoms, and those with Pr, Nd or a noble gas. Eleven electron barriers with those metals, seven of them Cr's, were then 0.77 eV off, or 0.43 without Cr on BN, which was 2.2 eV too low. Three more were stopped unfinished.", "properties": {"electron barrier": {"bar": "missed, with an error in a change of substrate of 0.63 eV, against a bar of 0.40 and 1.31 for predicting no change", "least_change_taken_as_resolved": "0.65 eV"}, "hole barrier": {"bar": "missed, with an error in a change of substrate of 0.80 eV, against a bar of 0.40 and 1.71 for predicting no change", "least_change_taken_as_resolved": "0.8 eV"}}, "failed": {"a barrier's change between two metals on one substrate": "an error of 0.44 eV, against a bar of 0.40 and 0.38 for predicting no change", "work of separation": "an error in a change of 1.04 J/m², against a bar of 0.45 and 0.54 for predicting no change"}}, "known_limit": "Against measurements of liquid metals on crystals with a gap, this method's works of separation did worse than predicting no change. They are those of ideal, clean faces, and can be many times the measured ones, above all on diamond, SiC and nitrides.", "warnings": ["Only those faces of PbZrO₃ that have small cells were tried, so it may have one of lower energy.", "Nothing tests how far the two crystals would react in time, or whether this interface could be grown. Other faces, endings or oxygen contents can give very different values."], "substrate": {"formula": "PbZrO3", "space_group": "Pbam", "lattice_lengths_A": [5.88, 11.804, 8.193], "face": "(001)", "cells_in_the_ending": 1, "outer_planes_before_relaxing": "O₄, Zr₄O₄ at 0.5 Å, Pb₄O₄ at 2.4 Å", "on_the_relaxed_bare_face": "each element's outermost atom lies at a depth of 0.0 Å for O, 0.4 Å for Zr and 2.2 Å for Pb", "hse06_gap_eV": 3.53, "r2scan_rvv10_gap_without_spin_orbit_coupling_eV": 3.12, "spin_orbit_coupling_included": true, "bare_ionisation_energy_eV": 5.81, "bare_electron_affinity_eV": 2.28}, "film": {"formula": "Al", "space_group": "Fm-3m", "lattice_lengths_A": [3.978, 3.978, 3.978], "face": "(110)", "cells_in_the_ending": 1, "outer_planes_before_relaxing": "Al, Al at 1.4 Å, Al at 2.8 Å", "note": "The lattice lengths are the unstrained crystal's, and the bare levels the strained film's.", "bare_work_function_eV": 4.32}, "fit": "6 cells of Al(110) on 1 of PbZrO₃(001), with [1-10] along [100], in 69.4 Å² and 174 atoms; the film is strained by +4.5% and −1.1% in the plane and −0.8% along its normal", "values": {"electron_barrier_eV": 0.17, "hole_barrier_eV": 3.37, "work_of_separation_J_per_m2": 1.38, "shortest_distance_across_A": 1.86, "interface_dipole_eV": 1.87}, "standard_errors": {}, "definitions": {"electron_barrier_eV": "The substrate's conduction edge less the Fermi level.", "hole_barrier_eV": "The Fermi level less the substrate's valence edge.", "work_of_separation_J_per_m2": "The energy to part the interface into two relaxed slabs, with the film still strained.", "shortest_distance_across_A": "The shortest distance between an atom of the substrate and one of the film.", "interface_dipole_eV": "How far joining raises the film's levels against the substrate's, from where a common vacuum level puts them."}, "search": ["the learned potential PET-MAD, with D3's dispersion, relaxed 30 placings of 3 pairs of endings, and has a work of separation of 1.52 J/m² for this one", "PbZrO₃ ends, before relaxing and in one cell of its face, in O₄, Zr₄O₄ at 0.5 Å, Pb₄O₄ at 2.4 Å"], "other_endings": ["in the same DFT with PbZrO₃ ending in Pb₄O₄, Zr₄O₄ at 1.9 Å, O₄ at 2.3 Å, which ranks 0.06 J/m² behind: electron barrier 0.78 eV, hole barrier 2.76 eV, dipole +1.71 eV and work of separation 1.32 J/m², with a bare ionisation energy of 5.37 eV for PbZrO₃ and Al–O nearest across (its joined cell's furthest atom, of Al, moved 1.20 Å; less sure, for a rearranged joined cell and the start of a reaction or of mixing)", "in the same DFT with PbZrO₃ ending in Zr₄O₄, O₄ at 0.5 Å, Pb₄O₄ at 2.3 Å, which ranks 0.09 J/m² behind: electron barrier 0.07 eV, hole barrier 3.46 eV, dipole +1.99 eV and work of separation 1.29 J/m², with a bare ionisation energy of 5.79 eV for PbZrO₃ and Al–O nearest across (its joined cell's furthest atom, of O, moved 0.59 Å)"], "bonding": "shortest distance across 1.86 Å (Al–O, the film's atom first); contacts within 1.17 times their covalent radii and 0.7 Å of both atoms' shortest: Al–O 8.6 per nm² at 1.86–1.89 Å, Al–Zr 5.8 per nm² at 3.17–3.43 Å", "structure": {"cell_A": [[5.88, 0.0, 0.0], [0.0, 11.804, 0.0], [0.0, 0.0, 50.4]], "symbols": "Pb Pb Pb Pb O O O O O O O O Zr Zr Zr Zr O O O O Pb Pb Pb Pb O O O O O O O O Zr Zr Zr Zr O O O O Pb Pb Pb Pb O O O O O O O O Zr Zr Zr Zr O O O O Pb Pb Pb Pb O O O O O O O O Zr Zr Zr Zr O O O O Pb Pb Pb Pb O O O O O O O O Zr Zr Zr Zr O O O O Pb Pb Pb Pb O O O O O O O O Zr Zr Zr Zr O O O O Al Al Al Al Al Al Al Al Al Al Al Al Al Al Al Al Al Al Al Al Al Al Al Al Al Al Al Al Al Al Al Al Al Al Al Al Al Al Al Al Al Al Al Al Al Al Al Al Al Al Al Al Al Al", "substrate_atoms": 120, "positions_from_the_learned_potential_A": [[0.82, 1.59, 7.24], [4.79, 10.03, 7.57], [3.76, 4.32, 7.24], [1.85, 7.67, 7.58], [1.24, 9.85, 7.54], [4.61, 2.26, 7.7], [4.18, 7.85, 7.54], [1.67, 3.64, 7.7], [0.28, 0.32, 9.13], [3.23, 5.58, 9.14], [0.26, 6.09, 9.37], [3.19, 11.62, 9.37], [4.49, 7.27, 9.51], [1.43, 4.41, 9.64], [4.36, 1.49, 9.64], [1.54, 10.44, 9.51], [5.47, 9.19, 9.65], [0.03, 3.01, 10.15], [2.97, 2.89, 10.15], [2.53, 8.52, 9.65], [1.24, 1.54, 11.63], [4.63, 10.25, 11.64], [4.18, 4.36, 11.63], [1.69, 7.46, 11.64], [1.18, 10.56, 11.57], [4.71, 1.02, 11.65], [4.12, 7.15, 11.57], [1.77, 4.88, 11.65], [0.18, 2.82, 13.41], [5.7, 8.99, 13.41], [2.76, 8.72, 13.41], [3.12, 3.09, 13.41], [1.42, 4.43, 13.68], [4.46, 7.37, 13.68], [1.52, 10.34, 13.68], [4.36, 1.47, 13.68], [0.0, 5.9, 13.86], [2.94, 0.0, 13.86], [0.0, 0.0, 14.07], [2.94, 5.9, 14.07], [1.19, 1.45, 15.72], [4.69, 10.35, 15.72], [4.13, 4.45, 15.72], [1.75, 7.35, 15.72], [1.32, 9.95, 15.72], [4.56, 1.86, 15.72], [4.26, 7.76, 15.72], [1.62, 4.04, 15.72], [0.0, 0.0, 17.38], [2.94, 5.9, 17.38], [0.0, 5.9, 17.59], [2.94, 0.0, 17.59], [4.46, 7.37, 17.77], [1.42, 4.43, 17.77], [4.36, 1.47, 17.77], [1.52, 10.34, 17.77], [5.7, 8.99, 18.03], [0.18, 2.82, 18.03], [3.12, 3.09, 18.03], [2.76, 8.72, 18.03], [1.23, 1.52, 19.82], [4.65, 10.28, 19.82], [4.17, 4.38, 19.82], [1.71, 7.42, 19.82], [1.18, 10.69, 19.82], [4.7, 1.11, 19.82], [4.12, 7.01, 19.82], [1.76, 4.79, 19.82], [0.18, 2.82, 21.61], [5.7, 8.99, 21.61], [2.76, 8.72, 21.61], [3.12, 3.09, 21.61], [1.42, 4.43, 21.87], [4.46, 7.37, 21.87], [1.52, 10.34, 21.87], [4.36, 1.47, 21.87], [0.0, 5.9, 22.05], [2.94, 0.0, 22.05], [0.0, 0.0, 22.26], [2.94, 5.9, 22.26], [1.19, 1.45, 23.92], [4.69, 10.35, 23.92], [4.13, 4.45, 23.92], [1.75, 7.35, 23.92], [1.32, 9.95, 23.92], [4.56, 1.86, 23.92], [4.26, 7.76, 23.92], [1.62, 4.04, 23.92], [0.0, 0.0, 25.57], [2.94, 5.9, 25.57], [5.85, 5.94, 25.82], [2.91, 11.77, 25.82], [4.42, 7.41, 25.94], [1.39, 4.47, 25.92], [4.34, 1.43, 25.92], [1.48, 10.3, 25.94], [5.64, 9.03, 26.23], [0.08, 2.89, 26.3], [3.02, 3.01, 26.3], [2.69, 8.67, 26.23], [1.35, 1.49, 27.82], [4.66, 10.21, 28.12], [4.27, 4.43, 27.82], [1.72, 7.5, 28.12], [1.22, 10.46, 28.14], [4.61, 0.87, 27.94], [4.15, 7.25, 28.14], [1.69, 5.03, 27.94], [0.05, 2.93, 29.31], [5.84, 8.87, 30.3], [2.9, 8.84, 30.29], [2.99, 2.97, 29.31], [1.48, 4.29, 29.82], [4.44, 7.22, 30.19], [1.5, 10.49, 30.18], [4.42, 1.62, 29.81], [5.86, 5.71, 30.32], [2.92, 0.19, 30.32], [0.03, 0.17, 30.36], [2.98, 5.73, 30.37], [5.88, 8.86, 43.16], [1.47, 6.89, 41.87], [5.88, 4.92, 40.42], [1.47, 6.89, 39.06], [5.88, 8.86, 37.64], [1.47, 6.85, 36.25], [5.88, 8.86, 34.95], [1.45, 6.96, 33.53], [5.87, 8.89, 32.18], [5.88, 4.92, 43.16], [1.47, 2.96, 41.87], [5.88, 0.99, 40.42], [1.47, 2.96, 39.06], [5.88, 4.93, 37.64], [1.47, 2.96, 36.23], [5.87, 4.84, 34.85], [1.47, 2.99, 33.01], [5.83, 5.16, 32.15], [5.88, 0.99, 43.16], [1.47, 10.82, 41.87], [5.88, 8.86, 40.42], [1.47, 10.82, 39.06], [5.88, 0.99, 37.64], [1.47, 10.87, 36.26], [0.0, 1.06, 34.85], [1.49, 10.73, 33.49], [0.05, 0.73, 32.15], [2.94, 8.86, 43.16], [4.41, 6.89, 41.87], [2.94, 4.92, 40.42], [4.41, 6.89, 39.06], [2.94, 8.86, 37.64], [4.41, 6.85, 36.26], [2.94, 8.85, 34.95], [4.42, 6.99, 33.48], [2.93, 8.82, 32.18], [2.94, 4.92, 43.16], [4.41, 2.96, 41.87], [2.94, 0.99, 40.42], [4.41, 2.96, 39.06], [2.94, 4.93, 37.64], [4.41, 2.95, 36.23], [2.94, 4.85, 34.85], [4.42, 2.92, 33.02], [2.99, 5.17, 32.16], [2.94, 0.99, 43.16], [4.41, 10.82, 41.87], [2.94, 8.86, 40.42], [4.41, 10.82, 39.06], [2.94, 0.99, 37.64], [4.41, 10.87, 36.25], [2.93, 1.07, 34.84], [4.4, 10.76, 33.53], [2.89, 0.75, 32.14]], "relaxed_positions_A": [[0.82, 1.59, 7.24], [4.79, 10.03, 7.57], [3.76, 4.32, 7.24], [1.85, 7.67, 7.58], [1.24, 9.85, 7.54], [4.61, 2.26, 7.7], [4.18, 7.85, 7.54], [1.67, 3.64, 7.7], [0.28, 0.32, 9.13], [3.23, 5.58, 9.14], [0.26, 6.09, 9.37], [3.19, 11.62, 9.37], [4.49, 7.27, 9.51], [1.43, 4.41, 9.64], [4.36, 1.49, 9.64], [1.54, 10.44, 9.51], [5.47, 9.19, 9.65], [0.03, 3.01, 10.15], [2.97, 2.89, 10.15], [2.53, 8.52, 9.65], [1.24, 1.54, 11.63], [4.63, 10.25, 11.64], [4.18, 4.36, 11.63], [1.69, 7.46, 11.64], [1.18, 10.56, 11.57], [4.71, 1.02, 11.65], [4.12, 7.15, 11.57], [1.77, 4.88, 11.65], [0.18, 2.82, 13.41], [5.7, 8.99, 13.41], [2.76, 8.72, 13.41], [3.12, 3.09, 13.41], [1.42, 4.43, 13.68], [4.46, 7.37, 13.68], [1.52, 10.34, 13.68], [4.36, 1.47, 13.68], [0.0, 5.9, 13.86], [2.94, 0.0, 13.86], [0.0, 0.0, 14.07], [2.94, 5.9, 14.07], [1.19, 1.45, 15.72], [4.69, 10.35, 15.72], [4.13, 4.45, 15.72], [1.75, 7.35, 15.72], [1.32, 9.95, 15.72], [4.56, 1.86, 15.72], [4.26, 7.76, 15.72], [1.62, 4.04, 15.72], [0.0, 0.0, 17.38], [2.94, 5.9, 17.38], [0.0, 5.9, 17.59], [2.94, 0.0, 17.59], [4.46, 7.37, 17.77], [1.42, 4.43, 17.77], [4.36, 1.47, 17.77], [1.52, 10.34, 17.77], [5.7, 8.99, 18.03], [0.18, 2.82, 18.03], [3.12, 3.09, 18.03], [2.76, 8.72, 18.03], [1.23, 1.52, 19.82], [4.65, 10.28, 19.82], [4.17, 4.38, 19.82], [1.71, 7.42, 19.82], [1.18, 10.69, 19.82], [4.7, 1.11, 19.82], [4.12, 7.01, 19.82], [1.76, 4.79, 19.82], [0.18, 2.82, 21.61], [5.7, 8.99, 21.61], [2.76, 8.72, 21.61], [3.12, 3.09, 21.61], [1.42, 4.43, 21.87], [4.46, 7.37, 21.87], [1.52, 10.34, 21.87], [4.36, 1.47, 21.87], [0.0, 5.9, 22.05], [2.94, 0.0, 22.05], [0.0, 0.0, 22.26], [2.94, 5.9, 22.26], [1.19, 1.45, 23.92], [4.69, 10.35, 23.92], [4.13, 4.45, 23.92], [1.75, 7.35, 23.92], [1.32, 9.95, 23.92], [4.56, 1.86, 23.92], [4.26, 7.76, 23.92], [1.62, 4.04, 23.92], [0.0, 0.0, 25.57], [2.94, 5.9, 25.57], [5.83, 5.94, 25.76], [2.89, 11.77, 25.76], [4.42, 7.42, 25.99], [1.39, 4.48, 25.94], [4.33, 1.43, 25.94], [1.48, 10.29, 25.99], [5.58, 9.08, 26.19], [0.1, 2.87, 26.24], [3.04, 3.03, 26.24], [2.64, 8.63, 26.19], [1.32, 1.44, 27.83], [4.69, 10.2, 28.21], [4.26, 4.46, 27.83], [1.75, 7.5, 28.21], [1.21, 10.46, 28.14], [4.61, 0.88, 27.93], [4.15, 7.25, 28.14], [1.67, 5.03, 27.93], [0.03, 2.95, 29.2], [5.82, 8.89, 30.25], [2.88, 8.82, 30.25], [2.97, 2.95, 29.2], [1.48, 4.24, 29.81], [4.45, 7.2, 30.27], [1.51, 10.51, 30.27], [4.42, 1.66, 29.81], [5.88, 5.68, 30.27], [2.94, 0.22, 30.27], [0.02, 0.21, 30.32], [2.96, 5.69, 30.31], [5.89, 8.85, 43.21], [1.48, 6.89, 41.92], [5.89, 4.92, 40.46], [1.48, 6.89, 39.1], [5.89, 8.86, 37.69], [1.47, 6.86, 36.31], [5.88, 8.86, 34.97], [1.45, 6.94, 33.54], [5.85, 8.9, 32.14], [5.89, 4.92, 43.21], [1.48, 2.95, 41.92], [5.89, 0.98, 40.46], [1.48, 2.95, 39.1], [5.89, 4.92, 37.69], [1.48, 2.96, 36.28], [5.86, 4.84, 34.85], [1.49, 2.98, 33.0], [5.83, 5.18, 32.09], [5.89, 0.98, 43.21], [1.48, 10.82, 41.92], [5.89, 8.85, 40.46], [1.48, 10.82, 39.1], [5.89, 0.99, 37.69], [1.48, 10.85, 36.29], [0.02, 1.06, 34.84], [1.49, 10.72, 33.44], [0.05, 0.71, 32.11], [2.95, 8.85, 43.21], [4.42, 6.89, 41.92], [2.95, 4.92, 40.46], [4.42, 6.89, 39.1], [2.95, 8.86, 37.69], [4.42, 6.86, 36.29], [2.94, 8.85, 34.97], [4.43, 6.99, 33.44], [2.91, 8.81, 32.14], [2.95, 4.92, 43.21], [4.42, 2.95, 41.92], [2.95, 0.98, 40.46], [4.42, 2.95, 39.1], [2.95, 4.92, 37.69], [4.42, 2.95, 36.28], [2.96, 4.85, 34.84], [4.43, 2.93, 33.0], [2.99, 5.2, 32.11], [2.95, 0.98, 43.21], [4.42, 10.82, 41.92], [2.95, 8.85, 40.46], [4.42, 10.82, 39.1], [2.95, 0.99, 37.69], [4.41, 10.85, 36.31], [2.92, 1.06, 34.85], [4.39, 10.77, 33.54], [2.89, 0.73, 32.09]], "largest_force_eV_per_A": 0.055}, "run_times": ["structure search with the learned potential PET-MAD and D3 (174 atoms): 508 s on 16 vCPUs (AMD EPYC).", "r²SCAN+rVV10 potentials and edges of a bulk crystal in our DFT code (40 atoms): 16 s on 16 vCPUs (Intel Xeon).", "HSE06 band edges of a bulk crystal in our DFT code (40 atoms): 50 s on 60 vCPUs (AMD EPYC).", "r²SCAN+rVV10 relaxation of a slab in our DFT code, 7 runs (54 to 174 atoms): 71 to 598 s each on 16 vCPUs (AMD EPYC, Intel Xeon).", "r²SCAN+rVV10 single point of a slab in our DFT code, 3 runs (174 atoms): 162 to 172 s each on 60 vCPUs (AMD EPYC).", "r²SCAN+rVV10 single point of a slab in our DFT code, 4 runs (54 to 120 atoms): 31 to 162 s each on 16 vCPUs (AMD EPYC)."]}